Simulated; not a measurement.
{"reaction": "Ti(CH3)Cl3 + CH3OH → Ti(CH3O)(CH3)Cl2 + HCl", "what": "Protolysis in the gas: the CH3O of CH3OH takes the place of Cl on Ti, and that leaves with its H.", "about": "One reaction of two uncharged molecules in the gas. The first is a precursor for atomic layer or chemical vapour deposition, a fragment of one or the product of its earlier exchanges, and the other a co-reactant, etchant, by-product or radical that it may meet. Such reactions run where doses overlap, and are only analogues of those on a surface. The reaction was listed by rule, so the same pair may react faster in another way, and its molecules may never have been made. Each is taken as a monomer, though some, such as BH3 and many of Al's, dimerise. Formulas show which atoms are joined, and no multiple bonds.", "method": {"program": "PySCF 2.15.1, in Gaussian basis sets with density fitting. Elements beyond Kr have scalar-relativistic core potentials, and lighter ones no relativity.", "search": "The learned potential OrbMol-v2 searched each molecule's shapes, conformers and spins. It sought the path from random guesses with the bonds half made, and by drawing the free molecules together, and followed each saddle down on both sides. Isomers of one complex are taken to interconvert freely.", "structures": "The lowest few forms of each molecule and the lowest path's saddles were relaxed in ωB97X-D3(BJ), in def2-TZVP with def2-SVP on C and H. So were that path's intermediates, and the reactants' complex and the deepest one where the potential binds them by over 34 kJ/mol, in one whole spin. That functional also gave the harmonic vibrations (by finite differences), the dipoles, the Mayer bond orders and the Hirshfeld charges, whose free atoms are spherical, spin-restricted Hartree–Fock ones.", "energies": "Single points on those structures in def2-TZVPD, with no counterpoise correction. ωB97M-V is the main method, and each molecule has the spin that is lowest in it. Open shells are unrestricted, and so is a singlet saddle, pair's complex or molecule with a partly filled d shell, where ωB97X-D3(BJ) finds that lower. Those states were tested for stability only in that functional, from which the others start. The d⁰ molecules of Cr, Ru and Os were tested too, unless a doubt says otherwise, but are taken as open shells only where all four functionals prefer that by 8 kJ/mol or more, since exact exchange favours it. Other singlet molecules are restricted and untested. r²SCAN has no exact exchange, and usually puts barriers too low. Spin–orbit coupling is left out, but for the levels of free O, OH and halogen atoms, which are from separate first-order PBE0 runs in our DFT code.", "CCSD(T)": "On restricted Hartree–Fock orbitals with a frozen core, in def2-TZVPP, plus MP2's change on going to def2-QZVPP. It isn't extrapolated to a complete basis. Transition metals' outer s and p shells, and the d shells of Ga to Br and In to I, are correlated in these valence bases with no counterpoise correction, which overbinds their saddles and complexes (by up to 26 kJ/mol, or 39%, in a few tests in MP2).", "thermal_terms": "Ideal gases at 1 bar, of rigid rotors with unscaled harmonic vibrations, each in one conformer. The entropy of modes under about 100 cm⁻¹ is damped by Grimme's formula. All the methods share these terms.", "rates": "Transition-state theory from the free reactants over each saddle, with Eckart's tunnelling. That is in series with their meeting, as hard spheres 5 Å across, and with the products' parting, by detailed balance with such a meeting (or for a single product, with its falling apart at kT/h). They're forward rates, in the limit of high pressure, with any complex in a steady state. An error of 10 kJ/mol changes one eightfold at 300 °C. The shared entropies' error can be tenfold too, and isn't in the spread."}, "known_errors": ["Against measurements on small molecules, ωB97M-V missed three of our five marks. Its reaction enthalpies are off by 7 kJ/mol on average (8%) in 27 cases with no transition metal, which passed, and by 20 (24%) in 14 with one, which missed. Its 16 rates of abstraction are off threefold on average, which passed. Its 12 other rates are off twentyfold, and their changes between like cases by 106%, which missed. The worst are its only two of transition metals: Ti(NMe2)4 with NH3 is ten million times too slow, for no known reason, and Fe(CO)4 with H2, which changes spin, 20,000 times too fast. Its 20 activation energies are off by 7 kJ/mol (42%), which missed. In that order CCSD(T), which lacks that Ti case, is off by 6%, 16%, elevenfold, eightfold and 21%. Four more cases have no calculated rate. Nearly all the rates are of silanes and germanes, and none is of Mo, W, Ru, Rh or Ir, nor of an exchange between centres, a silylation, an addition to an oxo or a transfer of O.", "In 47 random cases with a rate, most of them small, a separate search from other random starts gave one over ten times higher in 1 (2%), by 300,000 times, and over ten times lower in 2.", "DFT refines only the potential's lowest saddle for a stage, unless that fails. "], "molecules": {"Ti(CH3)Cl3": {"spin": "singlet", "reacting_bonds": ["Ti–Cl 2.17 Å, order 1.15"], "dipole_D": 1.74, "symmetry_number": 3}, "CH3OH": {"spin": "singlet", "reacting_bonds": ["H–O 0.96 Å, order 0.98"], "dipole_D": 1.78, "symmetry_number": 1}, "Ti(CH3O)(CH3)Cl2": {"spin": "singlet", "reacting_bonds": ["Ti–O 1.73 Å, order 1.11"], "dipole_D": 3.55, "symmetry_number": 1}, "HCl": {"spin": "singlet", "reacting_bonds": ["H–Cl 1.28 Å, order 0.99"], "dipole_D": 1.26, "symmetry_number": 1}}, "reaction_enthalpy_at_298_K_kJ_mol": {"ωB97M-V": -10.1, "PW6B95-D3(BJ)": -7.1, "PBE0-D3(BJ)": -5.8, "r²SCAN-D4": -8.1, "CCSD(T)": -10.9, "range": "5.1 kJ/mol, 61% of their mean size", "signs": "agree"}, "of_which_zero_point_kJ_mol": -10.7, "reaction_entropy_at_298_K_J_mol_K": -1.2, "ωB97M-V_reaction_free_energy_at_1_bar_kJ_mol": {"100 °C": -8.9, "200 °C": -7.8, "300 °C": -6.5, "400 °C": -5.3}, "paths": [{"whole_spin": "singlet", "tries": 192, "path": "The lowest found. A lower one may exist.", "stages": [{"saddle_between": "the reactants' complex and the products' complex, by descents in DFT", "imaginary_mode_cm-1": "644i", "enthalpy_over_the_free_reactants_at_298_K_kJ_mol": {"ωB97M-V": 16.5, "PW6B95-D3(BJ)": 18.4, "PBE0-D3(BJ)": 11.7, "r²SCAN-D4": 5.6, "CCSD(T)": 16.9, "range": "12.8 kJ/mol, 93% of their mean size", "signs": "agree"}, "of_which_zero_point_kJ_mol": -9.4, "entropy_at_298_K_J_mol_K": -153.4, "parting": ["Ti–Cl 2.74 Å, order 0.43", "H–O 1.33 Å, order 0.27"], "forming": ["Ti–O 1.88 Å, order 0.73", "H–Cl 1.45 Å, order 0.65"], "charge_on_the_first_reactants_atoms_e": -0.07, "structure_Å": "Ti 0.00 0.00 0.00; C -1.75 -0.44 -0.93; H -2.49 0.31 -0.63; H -2.06 -1.45 -0.63; H -1.58 -0.40 -2.02; Cl -0.58 2.57 -0.75; Cl -0.36 0.54 2.09; Cl 0.87 -2.01 0.09; C 2.70 0.56 -1.39; H 2.95 -0.51 -1.26; H 2.90 0.86 -2.43; H 3.31 1.16 -0.70; O 1.32 0.75 -1.11; H 0.63 1.89 -1.16"}], "lowest_complexes_found": [{"what": "the reactants' complex", "enthalpy_over_the_free_reactants_at_298_K_kJ_mol": {"ωB97M-V": -45.5, "PW6B95-D3(BJ)": -42.9, "PBE0-D3(BJ)": -40.9, "r²SCAN-D4": -43.2, "range": "4.6 kJ/mol, 11% of their mean size", "signs": "agree"}, "entropy_at_298_K_J_mol_K": -150.8, "parting": ["Ti–Cl 2.25 Å, order 0.98", "H–O 0.97 Å, order 0.93"], "forming": ["Ti–O 2.23 Å, order 0.30", "H–Cl 2.47 Å, order 0.04"], "charge_on_the_first_reactants_atoms_e": -0.22}]}], "rates": {"°C": [100, 200, 300, 400], "log10_rate_constant_cm3_per_molecule_and_s": {"ωB97M-V": [-16.7, -16.2, -15.8, -15.5], "PW6B95-D3(BJ)": [-17.0, -16.4, -16.0, -15.6], "PBE0-D3(BJ)": [-16.0, -15.6, -15.3, -15.1], "r²SCAN-D4": [-15.2, -15.0, -14.8, -14.6], "CCSD(T)": [-16.8, -16.2, -15.8, -15.5], "range": [1.8, 1.4, 1.2, 1.0]}, "ωB97M-V_log10_chance_per_collision": [-7.3, -6.8, -6.5, -6.2], "ωB97M-V_limited_at_300_°C_by": "a saddle", "ωB97M-V_tunnelling_factor_at_the_highest_saddle": [1.3, 1.2, 1.1, 1.1]}, "run_times": ["search over shapes, conformers and spins, with the learned potential OrbMol-v2, 4 runs (2 to 12 atoms): 10 to 26 s each on 4 vCPUs (AMD EPYC, Intel Xeon).", "ωB97X-D3(BJ) relaxations and vibrations, and single points in four functionals, in PySCF, 2 runs (8 to 12 atoms): 237 to 516 s each on 8 vCPUs (AMD EPYC).", "ωB97X-D3(BJ) relaxations and vibrations, and single points in four functionals, in PySCF, 2 runs (2 to 6 atoms): 8 to 31 s each on 4 vCPUs (AMD EPYC).", "search for a reaction's path, with the learned potential OrbMol-v2, 2 runs (14 atoms): 301 to 477 s each on 16 vCPUs (AMD EPYC).", "ωB97X-D3(BJ) saddle search and vibrations, and single points in four functionals, in PySCF (14 atoms): 2,044 s on 8 vCPUs (Intel Xeon).", "ωB97X-D3(BJ) relaxation of a complex, its vibrations, and single points in four functionals, in PySCF (14 atoms): 1,169 s on 8 vCPUs (Intel Xeon).", "CCSD(T) in a triple-zeta basis, and MP2 in that and a quadruple-zeta one, in PySCF, 2 runs (12 to 14 atoms): 1,223 to 4,235 s each on 16 vCPUs (AMD EPYC).", "CCSD(T) in a triple-zeta basis, and MP2 in that and a quadruple-zeta one, in PySCF (8 atoms): 796 s on 8 vCPUs (AMD EPYC).", "CCSD(T) in a triple-zeta basis, and MP2 in that and a quadruple-zeta one, in PySCF, 2 runs (2 to 6 atoms): 4 to 21 s each on 4 vCPUs (AMD EPYC)."]}